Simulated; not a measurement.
{"material": "Fm-3m LaMg₃(111) on Pa-3 RuTe₂(111)", "family": "metals on semiconductors and insulators", "design": {"substrate": "RuTe2", "film": "LaMg3", "fit": 1}, "method": "One abrupt interface between two stoichiometric slabs in vacuum, at 0 K, with the film strained to the substrate. Indices are on the axes of each space group's standard setting. Each crystal was relaxed beforehand in r²SCAN+rVV10 in VASP. The learned potential PET-MAD ranked its faces and endings, and with D3 chose the arrangement, and but for magnetic metals and some other magnets set the film's thinning and inner displacements and each slab's far face, which DFT holds as they are. r²SCAN+rVV10 in our DFT code (PAW, 480 eV, dipole correction) relaxed up to 6 Å on each side of the interface, and the same atoms of each slab alone, for up to three pairs of endings. The values are those of the pair with the highest work of separation less the cost of its two cuts, which is the potential's less what the bare slabs gain in DFT. Band edges are those of the unstrained bulk crystals in HSE06, plus any spin–orbit shift from r²SCAN in VASP, lined up by the atoms' potentials in each slab's middle, and followed to the interface along any field there.", "check_against_measurements": {"summary": "The barriers were compared with published measurements on 249 pairs, whatever face was measured and with a pair's two barriers related by its measured gap, and were 0.45 eV off for electrons and 0.53 for holes (root mean square), with the largest misses on wide gaps. Their differences between two substrates under one metal beat predicting none, though for electrons only narrowly without the gaps of over 5 eV, but those between two metals on one substrate didn't: they were 0.44 eV off against 0.38, though 70% of those measured at 0.2 eV or more had the right sign. The works were compared with those of 62 pairs, mostly from liquid drops on ceramics or glass and then raised by 28% (the median by which the solid metals' calculated surface energies exceed their liquids' measured surface tensions), and were 0.76 J/m² too high on average, most of all on nitrides, SiC and diamond, and their differences were worse than predicting none (1.04 against 0.54 J/m²). The dipole is unchecked. Where two metals' barriers were calculated to differ by 0.65 eV or more, the measured difference was typically a third of that, so a ranking of metals is the calculation's, and may not hold in real contacts. The 25 electron barriers that were calculated at 0.6 eV or less, with 1.5 eV or more for holes, were 0.5 eV too low on average. About a fifth of the library was added after this comparison: most of its magnets, ordered alloys and semimetals, every crystal of over 24 atoms, and those with Pr, Nd or a noble gas. Eleven electron barriers with those metals, seven of them Cr's, were then 0.77 eV off, or 0.43 without Cr on BN, which was 2.2 eV too low. Three more were stopped unfinished.", "properties": {"electron barrier": {"bar": "missed, with an error in a change of substrate of 0.63 eV, against a bar of 0.40 and 1.31 for predicting no change", "least_change_taken_as_resolved": "0.65 eV"}, "hole barrier": {"bar": "missed, with an error in a change of substrate of 0.80 eV, against a bar of 0.40 and 1.71 for predicting no change", "least_change_taken_as_resolved": "0.8 eV"}}, "failed": {"a barrier's change between two metals on one substrate": "an error of 0.44 eV, against a bar of 0.40 and 0.38 for predicting no change", "work of separation": "an error in a change of 1.04 J/m², against a bar of 0.45 and 0.54 for predicting no change"}}, "known_limit": "Against measurements of liquid metals on crystals with a gap, this method's works of separation did worse than predicting no change. They are those of ideal, clean faces, and can be many times the measured ones, above all on diamond, SiC and nitrides.", "warnings": ["Nothing tests how far the two crystals would react in time, or whether this interface could be grown. Other faces, endings or oxygen contents can give very different values."], "caution": "Some of these results are doubtful; see the notes after them.", "substrate": {"formula": "RuTe2", "space_group": "Pa-3", "lattice_lengths_A": [6.417, 6.417, 6.417], "face": "(111)", "cells_in_the_ending": 1, "outer_planes_before_relaxing": "Te₃, Te at 0.9 Å, Ru₄ at 1.4 Å, Te at 1.8 Å", "on_the_relaxed_bare_face": "each element's outermost atom lies at a depth of 0.0 Å for Te and 1.2 Å for Ru", "hse06_gap_eV": 0.7, "r2scan_rvv10_gap_without_spin_orbit_coupling_eV": 0.26, "spin_orbit_coupling_included": true, "bare_ionisation_energy_eV": 5.89, "bare_electron_affinity_eV": 5.19}, "film": {"formula": "LaMg3", "space_group": "Fm-3m", "lattice_lengths_A": [7.47, 7.47, 7.47], "face": "(111)", "cells_in_the_ending": 1, "outer_planes_before_relaxing": "La, Mg at 1.1 Å, Mg at 2.2 Å", "on_the_relaxed_bare_face": "each element's outermost atom lies at a depth of 0.0 Å for La and 1.2 Å for Mg", "note": "The lattice lengths are the unstrained crystal's, and the bare levels the strained film's.", "bare_work_function_eV": 2.39}, "fit": "3 cells of LaMg₃(111) on 1 of RuTe₂(111), with [11-2] along [10-1], in 71.3 Å² and 108 atoms; the film is strained by −0.8% and −0.8% in the plane and +0.7% along its normal", "values": {"electron_barrier_eV": -0.31, "hole_barrier_eV": 1.02, "work_of_separation_J_per_m2": 3.33, "shortest_distance_across_A": 2.53, "interface_dipole_eV": -2.49}, "standard_errors": {"electron_barrier_eV": 0.31, "hole_barrier_eV": 0.31, "interface_dipole_eV": 0.31}, "definitions": {"electron_barrier_eV": "The substrate's conduction edge less the Fermi level.", "hole_barrier_eV": "The Fermi level less the substrate's valence edge.", "work_of_separation_J_per_m2": "The energy to part the interface into two relaxed slabs, with the film still strained.", "shortest_distance_across_A": "The shortest distance between an atom of the substrate and one of the film.", "interface_dipole_eV": "How far joining raises the film's levels against the substrate's, from where a common vacuum level puts them.", "standard_errors": "Rough allowances for tied endings, a field in a slab, charge in r²SCAN's bands or a semimetal's gap on the k-mesh. They aren't statistical, and leave out the method's own error."}, "search": ["the learned potential PET-MAD, with D3's dispersion, relaxed 96 placings of 6 pairs of endings, and has a work of separation of 3.26 J/m² for this one", "RuTe₂ ends, before relaxing and in one cell of its face, in Te₃, Te at 0.9 Å, Ru₄ at 1.4 Å, Te at 1.8 Å", "LaMg₃ ends, before relaxing and in one cell of its face, in La, Mg at 1.1 Å, Mg at 2.2 Å"], "other_endings": ["in the same DFT with RuTe₂ ending in Te, Te₂ at 0.9 Å, Te at 1.9 Å, Ru₄ at 2.3 Å (the cut goes through a plane of Te₃, and leaves it partly filled, with Te), which ranks 0.43 J/m² behind: electron barrier −0.31 eV, hole barrier 1.01 eV, dipole −2.49 eV and work of separation 2.97 J/m², with a bare ionisation energy of 5.89 eV for RuTe₂ and La–Ru nearest across (its joined cell's furthest atom, of La, moved 2.55 Å; less sure, for charge in r²SCAN's own bands, a negative barrier, states deep in a bare slab's gap, a rearranged joined cell, a rearranged bare slab and a slab that may have changed form)", "in the same DFT with LaMg₃ ending in Mg, La at 1.1 Å, Mg at 2.2 Å, which ranks 0.58 J/m² behind: electron barrier −0.28 eV, hole barrier 0.98 eV, dipole −1.56 eV and work of separation 2.80 J/m², with a bare work function of 3.35 eV for LaMg₃ and Mg–Ru nearest across (its joined cell's furthest atom, of La, moved 1.07 Å; less sure, for charge in r²SCAN's own bands, a negative barrier, states deep in a bare slab's gap and a rearranged bare slab)"], "bonding": "shortest distance across 2.53 Å (La–Ru, the film's atom first); contacts within 1.17 times their covalent radii and 0.7 Å of both atoms' shortest: La–Ru 4.2 per nm² at 2.53–2.54 Å, Mg–Te 4.2 per nm² at 2.85–2.86 Å, La–Te 8.4 per nm² at 3.16–3.21 Å", "structure": {"cell_A": [[9.075, 0.0, 0.0], [-4.537, 7.859, 0.0], [0.0, 0.0, 48.0]], "symbols": "Te Te Te Te Ru Ru Ru Ru Te Te Te Te Te Te Te Te Ru Ru Ru Ru Te Te Te Te Te Te Te Te Ru Ru Ru Ru Te Te Te Te Te Te Te Te Ru Ru Ru Ru Te Te Te Te Te Te Te Te Ru Ru Ru Ru Te Te Te Te Te Te Te Te Ru Ru Ru Ru Te Te Te Te Mg Mg Mg La Mg Mg Mg La Mg Mg Mg La Mg Mg Mg La Mg Mg Mg La Mg Mg Mg La Mg Mg Mg La Mg Mg Mg La Mg Mg Mg La", "substrate_atoms": 72, "positions_from_the_learned_potential_A": [[4.0, 4.99, 6.7], [2.75, 0.97, 6.69], [6.86, 1.88, 6.69], [0.0, 5.24, 7.4], [4.54, 2.62, 7.91], [0.04, 2.59, 7.99], [2.27, 6.61, 7.99], [-2.31, 6.52, 7.99], [-4.53, 7.86, 8.43], [5.63, 0.66, 9.3], [5.69, 4.55, 9.29], [2.29, 2.65, 9.29], [-1.19, 7.17, 10.21], [-1.07, 3.24, 10.21], [2.27, 5.31, 10.2], [0.0, 0.0, 11.21], [0.0, 5.24, 11.61], [4.54, 5.24, 11.61], [2.27, 1.31, 11.61], [6.81, 1.31, 11.61], [4.54, 2.62, 12.05], [1.15, 3.28, 12.99], [1.12, 7.21, 12.99], [-2.27, 5.22, 12.99], [7.92, 1.96, 13.93], [3.42, 5.88, 13.93], [2.27, 0.02, 13.93], [4.54, 2.62, 14.87], [0.0, 0.0, 15.31], [4.54, 0.0, 15.31], [-2.27, 3.93, 15.31], [2.27, 3.93, 15.31], [0.0, 5.24, 15.75], [-3.39, 5.9, 16.69], [1.12, 1.97, 16.69], [2.27, 7.84, 16.69], [3.39, 4.57, 17.63], [3.42, 0.65, 17.63], [6.81, 2.64, 17.63], [0.0, 5.24, 18.57], [4.54, 2.62, 19.02], [0.0, 2.62, 19.02], [2.27, 6.55, 19.02], [-2.27, 6.55, 19.02], [0.0, 0.0, 19.46], [5.69, 0.66, 20.4], [5.66, 4.59, 20.4], [2.27, 2.6, 20.4], [-1.15, 7.19, 21.34], [-1.12, 3.26, 21.34], [2.27, 5.26, 21.34], [0.0, 0.0, 22.28], [-0.0, 5.24, 22.7], [4.54, 5.24, 22.73], [2.26, 1.31, 22.73], [6.81, 1.3, 22.73], [4.54, 2.62, 23.2], [1.13, 3.28, 24.06], [1.13, 7.2, 24.06], [-2.26, 5.24, 24.06], [7.94, 1.92, 25.07], [3.45, 5.91, 25.07], [2.23, 0.03, 25.07], [4.54, 2.62, 26.12], [4.54, 7.86, 26.49], [4.48, 0.01, 26.38], [6.82, 3.87, 26.38], [2.31, 3.97, 26.38], [-0.0, 5.24, 26.93], [5.66, 5.8, 27.94], [1.23, 2.0, 27.95], [6.73, 0.07, 27.94], [-0.0, 5.24, 41.31], [1.51, 2.62, 40.06], [3.03, 5.24, 39.8], [-0.0, 5.24, 38.23], [1.52, 2.62, 37.0], [3.03, 5.24, 36.03], [0.0, 5.24, 34.97], [1.52, 2.64, 33.84], [3.03, 5.24, 32.35], [0.0, 5.24, 31.65], [1.39, 2.38, 30.74], [2.73, 4.86, 28.77], [4.53, 7.86, 41.31], [6.05, 5.24, 40.06], [-1.51, 7.86, 39.8], [-0.0, 0.01, 38.23], [-3.02, 5.24, 37.0], [-1.51, 7.86, 36.03], [0.0, 0.0, 34.97], [6.06, 5.22, 33.84], [-1.51, 7.86, 32.36], [-4.53, 7.86, 32.0], [5.9, 5.47, 30.74], [-1.03, 7.79, 28.78], [4.53, 2.62, 41.31], [1.51, 7.86, 40.06], [-1.51, 2.62, 39.8], [4.54, 2.63, 38.23], [6.05, 0.0, 37.0], [-1.51, 2.62, 36.03], [4.54, 2.62, 34.97], [6.03, 0.0, 33.84], [-1.5, 2.62, 32.36], [4.54, 2.62, 31.64], [6.33, 0.01, 30.74], [-1.69, 3.07, 28.78]], "relaxed_positions_A": [[4.0, 4.99, 6.7], [2.75, 0.97, 6.69], [6.86, 1.88, 6.69], [0.0, 5.24, 7.4], [4.54, 2.62, 7.91], [0.04, 2.59, 7.99], [2.27, 6.61, 7.99], [-2.31, 6.52, 7.99], [-4.53, 7.86, 8.43], [5.63, 0.66, 9.3], [5.69, 4.55, 9.29], [2.29, 2.65, 9.29], [-1.19, 7.17, 10.21], [-1.07, 3.24, 10.21], [2.27, 5.31, 10.2], [0.0, 0.0, 11.21], [0.0, 5.24, 11.61], [4.54, 5.24, 11.61], [2.27, 1.31, 11.61], [6.81, 1.31, 11.61], [4.54, 2.62, 12.05], [1.15, 3.28, 12.99], [1.12, 7.21, 12.99], [-2.27, 5.22, 12.99], [7.92, 1.96, 13.93], [3.42, 5.88, 13.93], [2.27, 0.02, 13.93], [4.54, 2.62, 14.87], [0.0, 0.0, 15.31], [4.54, 0.0, 15.31], [-2.27, 3.93, 15.31], [2.27, 3.93, 15.31], [0.0, 5.24, 15.75], [-3.39, 5.9, 16.69], [1.12, 1.97, 16.69], [2.27, 7.84, 16.69], [3.39, 4.57, 17.63], [3.42, 0.65, 17.63], [6.81, 2.64, 17.63], [0.0, 5.24, 18.57], [4.54, 2.62, 19.02], [0.0, 2.62, 19.02], [2.27, 6.55, 19.02], [-2.27, 6.55, 19.02], [0.0, 0.0, 19.46], [5.69, 0.66, 20.4], [5.66, 4.59, 20.4], [2.27, 2.6, 20.4], [-1.15, 7.19, 21.34], [-1.12, 3.26, 21.34], [2.27, 5.26, 21.34], [0.0, 0.0, 22.28], [-0.0, 5.24, 22.7], [4.54, 5.25, 22.73], [2.26, 1.31, 22.73], [6.81, 1.3, 22.73], [4.54, 2.62, 23.2], [1.15, 3.29, 24.06], [1.12, 7.21, 24.06], [-2.26, 5.22, 24.06], [7.95, 1.93, 25.07], [3.44, 5.92, 25.07], [2.23, 0.02, 25.06], [4.54, 2.62, 26.1], [4.54, 7.86, 26.5], [4.47, 0.02, 26.44], [6.82, 3.86, 26.43], [2.33, 3.98, 26.44], [-0.0, 5.24, 26.94], [5.66, 5.81, 27.95], [1.21, 2.0, 27.95], [6.74, 0.06, 27.95], [-0.0, 5.24, 41.42], [1.52, 2.62, 40.17], [3.03, 5.24, 39.91], [0.0, 5.25, 38.34], [1.52, 2.63, 37.11], [3.03, 5.24, 36.14], [0.01, 5.24, 35.08], [1.54, 2.65, 33.91], [3.03, 5.25, 32.34], [0.01, 5.25, 31.83], [1.39, 2.36, 30.77], [2.76, 4.87, 28.77], [4.54, 7.86, 41.42], [6.05, 5.24, 40.17], [-1.51, 7.86, 39.91], [0.0, 0.01, 38.34], [-3.02, 5.25, 37.11], [-1.51, 7.86, 36.14], [0.01, 0.0, 35.08], [6.07, 5.24, 33.92], [-1.5, 7.86, 32.34], [-4.53, 7.87, 32.11], [5.89, 5.47, 30.78], [-1.05, 7.82, 28.77], [4.54, 2.62, 41.42], [1.52, 7.86, 40.17], [-1.51, 2.62, 39.91], [4.54, 2.63, 38.34], [6.06, 0.01, 37.11], [-1.51, 2.62, 36.14], [4.54, 2.62, 35.08], [6.04, 0.01, 33.92], [-1.5, 2.63, 32.33], [4.54, 2.63, 31.76], [6.33, 0.01, 30.78], [-1.71, 3.04, 28.78]], "largest_force_eV_per_A": 0.041}, "notes_on_the_results": {"warnings": ["Alone, the slab of RuTe₂ has states deep in its gap, as a face that isn't fully reconstructed does. Its bare levels, the dipole and the work may therefore be far from a real surface's, and so may the line-up where the crystals hardly bond.", "The Fermi level has reached r²SCAN's own conduction band, whose carriers hold it back, so the barriers are less sure. The edges are read just behind the relaxed atoms.", "A negative barrier's size isn't reliable, since the edges were corrected after the charge had settled, and the k-mesh misses the band's extremum. It means that there is little or no barrier, and that the other is about the gap.", "In the joined cell, through much of the slab of LaMg₃, some distances between neighbours have changed by about 0.5 Å beyond any strain, so it may no longer have the structure that is named."]}, "run_times": ["structure search with the learned potential PET-MAD and D3 (108 atoms): 300 s on 16 vCPUs (AMD EPYC).", "r²SCAN+rVV10 potentials and edges of a bulk crystal in our DFT code (12 atoms): 9 s on 16 vCPUs (AMD EPYC).", "HSE06 band edges of a bulk crystal in our DFT code (12 atoms): 16 s on 16 vCPUs (Intel Xeon).", "r²SCAN+rVV10 relaxation of a slab in our DFT code, 8 runs (36 to 108 atoms): 64 to 2,237 s each on 16 vCPUs (Intel Xeon).", "r²SCAN+rVV10 single point of a slab in our DFT code, 7 runs (36 to 108 atoms): 98 to 433 s each on 16 vCPUs (Intel Xeon)."]}